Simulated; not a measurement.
{"subject": "Diffusion of Al along the (11-24)[1-100] symmetric tilt boundary of Ru (hcp)", "series": ["Solutes and the host's own atoms diffusing along the (11-24)[1-100] symmetric tilt boundary of Ru (hcp), in which the moving element changes", "Diffusion of Al along grain boundaries of Ru (hcp), in which the boundary changes", "Diffusion of Al along the (11-24)[1-100] symmetric tilt boundary of metals, in which the host changes"], "method": "Plane-wave PAW r²SCAN, at a cutoff of 450 eV, with no spin–orbit coupling, zero-point energy, tunnelling or entropy. The periodic cell has 120 sites and one defect, 8.3 Å from its images. Its size is fixed, as are the atoms at its second boundary, 12.9 Å away. The perfect crystal's cell has 96 sites, and meshes that are about as dense. A learned potential proposed the defect's forms and the hops between them, some of several atoms at once, within about 4.5 Å of the boundary. An optimiser of ours then relaxed on r²SCAN's forces the forms that might be lowest, and the forms and saddles of the lowest routes, aiming at 0.03 eV/Å, on 6 k-points and with a Gaussian smearing of 0.25 eV. Those runs had no spin. It passed by those of the host's hops that the potential, corrected by the case's DFT results, put about 0.3 eV or more under their route's top. Hops in which atoms pass from site to site in a ring round the cell were left out. Each relaxed hop was traced from end to end, in steps that move no atom by more than about 1 Å, so a short one may have no points but its ends and its top. No frequencies were calculated. Each energy is a single point on 34 k-points, with a search for lower electronic states, extrapolated from a smearing of 0.15 eV. There the program solves a few k-points and interpolates to the rest, and the search's trials take a coarser mesh. The other methods are such single points on r²SCAN's deciding structures, on 34 k-points, scaled to their own volume of Ru: PBEsol (360 eV, lengths × 0.9954) and RPBE (360 eV, lengths × 1.0116). Lengths, charges and moments are r²SCAN's. A route is a chain of hops that carries Al on without end, at least partly along the named direction, and its migration barrier is its highest point over that defect's lowest form. A guest and its vacancy or extra atom travel together, within about half the cell's width, so routes on which they part are left out. Each activation energy counts from the lowest state in its own cell, so where the boundary binds the mover it can have a higher one than the crystal and still carry more. An activation energy adds the cost of forming that defect from the lowest state of Al in the same cell, with the host's atoms taken from or given to the perfect crystal.", "known_errors": "In random cases without a gap, a second search, twice as hard and on another potential, changed the easiest direction's value by 0.03 eV on average (2% of the mean value), and by over 0.1 eV in 4 of 32, and the other direction's by 0.02 eV on average (1% of the mean value), and by over 0.1 eV in 3 of 32. In tests, mostly of metals' grain boundaries, a new search in a cell of about twice the area changed the easiest direction's value by 0.15 eV on average (8% of the mean value), and by over 0.1 eV in 7 of 12, and the other direction's by 0.13 eV on average (6% of the mean value), and by over 0.1 eV in 3 of 11. One ordered boundary or interface at 0 K isn't a real one, which is more disordered and has many routes.", "lab_check": "This sort missed its lab check, of activation energies in metals. Differences between guests in one metal were off by 0.41 eV, or 148% of their measured size. Differences between metals' self-diffusion were off by 0.50 eV, or 54% of their measured size. Most guests' measurements are of the triple product, which includes segregation, and were compared with the route's top over the guest in the perfect crystal. The median of three of our higher-energy boundaries stood for a polycrystal. Each was taken in its easiest direction, though a real polycrystal needs the harder ones too.", "clean_boundary": {"method": "r²SCAN", "crystal": "hcp", "disorientation_deg": 76.47, "energy_J_m2": 1.985, "excess_volume_A": 0.33, "work_of_separation_J_m2": 5.03, "roomiest_hole_radius_A": 2.19, "roomiest_hole_radius_in_the_bulk_A": 1.89, "repeat_in_coincidence_cells": 1, "found_by": "A search of 1,062 trials on interatomic potentials, ranked by the learned PET-MAD, varied the grains' slide, the boundary's number of atoms and its repeat, at the crystal's composition. r²SCAN relaxed the lowest candidates, and this is the lowest of those that ended soundly, or the simplest that ties with it."}, "in_the_perfect_crystal": [{"defect": "Al on a site", "searched": {"PET-MAD": {"starts": 5, "forms": 1}, "r²SCAN": {"forms": 1}}, "forms": [{"form": "A", "Al": {"neighbours_A": {"Ru": [2.66, 2.66, 2.67, 2.67, 2.67, 2.67, 2.72, 2.72, 2.72, 2.72, 2.72, 2.72]}, "next_atom_beyond_those_A": 3.78, "Voronoi_volume_A3": 13.8, "from_the_nearest_Ru_site_A": 0.0, "Bader_charge_e": 2.05}, "over_the_lowest_form_eV": {"r²SCAN": 0.0}}], "lowest_form_over_the_lowest_state_of_Al_here_eV": {"r²SCAN": 0.0, "PBEsol": 0.0, "RPBE": 0.0}}, {"defect": "Al in place of Ru, with one Ru vacancy", "searched": {"PET-MAD": {"starts": 40, "forms": 11, "paths": 29}, "r²SCAN": {"forms": 8, "paths": 3, "further_tops_looked_at": 2}}, "forms": [{"form": "A", "Al": {"neighbours_A": {"Ru": [2.63, 2.63, 2.67, 2.67, 2.69, 2.71, 2.71, 2.71, 2.71, 2.75, 2.76]}, "next_atom_beyond_those_A": 3.73, "Voronoi_volume_A3": 15.0, "from_the_nearest_Ru_site_A": 0.06, "Bader_charge_e": 1.97}, "emptiest_Ru_site_before_it_was_emptied": {"neighbours_A": {"Ru": [2.64, 2.64, 2.64, 2.64, 2.64, 2.64, 2.7, 2.7, 2.7, 2.7, 2.7, 2.7]}, "next_atom_beyond_those_A": 3.78, "Voronoi_volume_A3": 13.5}, "nearest_atom_to_that_site_now_A": 2.58, "Al_to_that_A": 2.58, "over_the_lowest_form_eV": {"r²SCAN": 0.0}}, {"form": "B", "Al": {"neighbours_A": {"Ru": [2.65, 2.65, 2.65, 2.65, 2.68, 2.68, 2.68, 2.73, 2.73, 2.75, 2.79]}, "next_atom_beyond_those_A": 3.73, "Voronoi_volume_A3": 15.0, "from_the_nearest_Ru_site_A": 0.04, "Bader_charge_e": 1.96}, "emptiest_Ru_site_before_it_was_emptied": {"neighbours_A": {"Ru": [2.64, 2.64, 2.64, 2.64, 2.64, 2.64, 2.7, 2.7, 2.7, 2.7, 2.7, 2.7]}, "next_atom_beyond_those_A": 3.78, "Voronoi_volume_A3": 13.5}, "nearest_atom_to_that_site_now_A": 2.61, "Al_to_that_A": 2.66, "over_the_lowest_form_eV": {"r²SCAN": 0.08}}], "lowest_form_over_the_lowest_state_of_Al_here_eV": {"r²SCAN": 2.63, "PBEsol": 2.81, "RPBE": 2.46}, "main_hops": [{"hop": 1, "between_forms": ["B", "B"], "atoms_that_move_A": [["Al", 2.62]], "Al_at_the_top": {"neighbours_A": {"Ru": [2.37, 2.44, 2.44, 2.53, 2.86, 2.86, 2.86, 2.86]}, "next_atom_beyond_those_A": 3.48, "Voronoi_volume_A3": 16.9, "Bader_charge_e": 2.01}, "top_over_its_two_ends_eV": {"r²SCAN": [0.86, 0.86]}, "top_over_the_lowest_form_eV": {"r²SCAN": 0.94}}, {"hop": 2, "between_forms": ["B", "B"], "atoms_that_move_A": [["Ru", 2.73]], "Ru_at_the_top": {"neighbours_A": {"Al": [2.4], "Ru": [2.45, 2.45, 2.56, 2.8, 2.8, 2.8, 2.81]}, "next_atom_beyond_those_A": 3.44, "Voronoi_volume_A3": 16.8, "Bader_charge_e": -0.35}, "top_over_its_two_ends_eV": {"r²SCAN": [2.04, 2.04]}, "top_over_the_lowest_form_eV": {"r²SCAN": 2.12}}, {"hop": 3, "between_forms": ["A", "B"], "atoms_that_move_A": [["Ru", 2.63]], "Ru_at_the_top": {"neighbours_A": {"Ru": [2.42, 2.47, 2.47], "Al": [2.46]}, "next_atom_beyond_those_A": 2.91, "Voronoi_volume_A3": 17.3, "Bader_charge_e": -0.31}, "top_over_its_two_ends_eV": {"r²SCAN": [2.12, 2.04]}, "top_over_the_lowest_form_eV": {"r²SCAN": 2.12}}], "lowest_route_in_any_direction": {"hops_in_a_repeat": 5, "repeat_A": 2.7, "highest_hop": 3, "migration_barrier_eV": {"r²SCAN": 2.12, "PBEsol": 2.23, "RPBE": 1.97}}}, {"defect": "Al as an interstitial, or on a site beside an interstitial Ru atom", "not_calculated": "The learned potential put this defect's forms, and any routes that it found, over 1 eV above another's."}], "at_the_boundary": [{"defect": "Al on a site", "searched": {"PET-MAD": {"starts": 22, "forms": 6}, "r²SCAN": {"forms": 4}}, "forms": [{"form": "A", "Al": {"height_A": 1.2, "neighbours_A": {"Ru": [2.37, 2.51, 2.56, 2.58, 2.65, 2.66, 2.67, 2.75, 2.81, 2.82]}, "next_atom_beyond_those_A": 3.59, "Voronoi_volume_A3": 14.2, "from_the_nearest_Ru_site_A": 0.04, "Bader_charge_e": 2.01}, "over_the_lowest_form_eV": {"r²SCAN": 0.0}}, {"form": "B", "Al": {"height_A": 0.0, "neighbours_A": {"Ru": [2.73, 2.73, 2.76, 2.76, 2.78, 2.78, 2.79, 2.79, 2.82, 2.83, 2.83, 2.84]}, "next_atom_beyond_those_A": 3.74, "Voronoi_volume_A3": 15.8, "from_the_nearest_Ru_site_A": 0.04, "Bader_charge_e": 1.74}, "over_the_lowest_form_eV": {"r²SCAN": 0.04}}], "lowest_form_over_the_lowest_state_of_Al_here_eV": {"r²SCAN": 0.0, "PBEsol": 0.0, "RPBE": 0.0}}, {"defect": "Al in place of Ru, with one Ru vacancy", "searched": {"PET-MAD": {"starts": 194, "forms": 173, "paths": 564}, "r²SCAN": {"forms": 20, "paths": 20, "further_tops_looked_at": 18}}, "forms": [{"form": "A", "Al": {"height_A": 0.59, "neighbours_A": {"Ru": [2.6, 2.64, 2.66, 2.79, 2.8, 2.83, 2.84, 2.91, 2.97]}, "next_atom_beyond_those_A": 3.39, "Voronoi_volume_A3": 18.1, "from_the_nearest_Ru_site_A": 0.57, "Bader_charge_e": 1.72}, "emptiest_Ru_site_before_it_was_emptied": {"height_A": 1.16, "neighbours_A": {"Ru": [2.32, 2.52, 2.55, 2.57, 2.61, 2.63, 2.64, 2.79, 2.8, 2.83]}, "next_atom_beyond_those_A": 3.63, "Voronoi_volume_A3": 14.0}, "nearest_atom_to_that_site_now_A": 1.75, "Al_to_that_A": 1.75, "over_the_lowest_form_eV": {"r²SCAN": 0.0}}, {"form": "B", "Al": {"height_A": 1.2, "neighbours_A": {"Ru": [2.36, 2.48, 2.54, 2.55, 2.64, 2.65, 2.68, 2.76, 2.8, 2.82]}, "next_atom_beyond_those_A": 3.54, "Voronoi_volume_A3": 13.9, "from_the_nearest_Ru_site_A": 0.06, "Bader_charge_e": 2.02}, "emptiest_Ru_site_before_it_was_emptied": {"height_A": 1.16, "neighbours_A": {"Ru": [2.32, 2.52, 2.55, 2.57, 2.61, 2.63, 2.64, 2.79, 2.8, 2.83]}, "next_atom_beyond_those_A": 3.63, "Voronoi_volume_A3": 14.0}, "nearest_atom_to_that_site_now_A": 2.02, "Al_to_that_A": 4.65, "over_the_lowest_form_eV": {"r²SCAN": 0.03}}, {"form": "C", "Al": {"height_A": 1.2, "neighbours_A": {"Ru": [2.36, 2.48, 2.55, 2.58, 2.64, 2.64, 2.66, 2.73, 2.8, 2.82]}, "next_atom_beyond_those_A": 3.56, "Voronoi_volume_A3": 13.9, "from_the_nearest_Ru_site_A": 0.07, "Bader_charge_e": 2.04}, "emptiest_Ru_site_before_it_was_emptied": {"height_A": 1.16, "neighbours_A": {"Ru": [2.32, 2.52, 2.55, 2.57, 2.61, 2.63, 2.64, 2.79, 2.8, 2.83]}, "next_atom_beyond_those_A": 3.63, "Voronoi_volume_A3": 14.0}, "nearest_atom_to_that_site_now_A": 1.97, "Al_to_that_A": 5.2, "over_the_lowest_form_eV": {"r²SCAN": 0.11}}, {"form": "D", "Al": {"height_A": 1.21, "neighbours_A": {"Ru": [2.36, 2.48, 2.54, 2.57, 2.64, 2.65, 2.69, 2.76, 2.77, 2.83]}, "next_atom_beyond_those_A": 3.52, "Voronoi_volume_A3": 13.9, "from_the_nearest_Ru_site_A": 0.06, "Bader_charge_e": 2.02}, "emptiest_Ru_site_before_it_was_emptied": {"height_A": 1.16, "neighbours_A": {"Ru": [2.32, 2.52, 2.55, 2.57, 2.61, 2.63, 2.64, 2.79, 2.8, 2.83]}, "next_atom_beyond_those_A": 3.63, "Voronoi_volume_A3": 14.0}, "nearest_atom_to_that_site_now_A": 2.01, "Al_to_that_A": 3.76, "over_the_lowest_form_eV": {"r²SCAN": 0.16}}, {"form": "E", "Al": {"height_A": 1.6, "neighbours_A": {"Ru": [2.58, 2.64, 2.66, 2.69, 2.72, 2.72, 2.8, 2.86, 2.87, 2.9]}, "next_atom_beyond_those_A": 3.37, "Voronoi_volume_A3": 16.5, "from_the_nearest_Ru_site_A": 0.23, "Bader_charge_e": 1.84}, "emptiest_Ru_site_before_it_was_emptied": {"height_A": 1.16, "neighbours_A": {"Ru": [2.32, 2.52, 2.55, 2.57, 2.61, 2.63, 2.64, 2.79, 2.8, 2.83]}, "next_atom_beyond_those_A": 3.63, "Voronoi_volume_A3": 14.0}, "nearest_atom_to_that_site_now_A": 2.04, "Al_to_that_A": 2.48, "over_the_lowest_form_eV": {"r²SCAN": 0.35}}, {"form": "F", "Al": {"height_A": 1.71, "neighbours_A": {"Ru": [2.57, 2.66, 2.68, 2.7, 2.71, 2.72, 2.74, 2.74, 2.74, 2.76, 2.76]}, "next_atom_beyond_those_A": 3.52, "Voronoi_volume_A3": 15.0, "from_the_nearest_Ru_site_A": 0.11, "Bader_charge_e": 1.95}, "emptiest_Ru_site_before_it_was_emptied": {"height_A": 1.16, "neighbours_A": {"Ru": [2.32, 2.52, 2.55, 2.57, 2.61, 2.63, 2.64, 2.79, 2.8, 2.83]}, "next_atom_beyond_those_A": 3.63, "Voronoi_volume_A3": 14.0}, "nearest_atom_to_that_site_now_A": 2.03, "Al_to_that_A": 4.6, "over_the_lowest_form_eV": {"r²SCAN": 0.48}}, {"form": "G", "Al": {"height_A": 1.67, "neighbours_A": {"Ru": [2.57, 2.66, 2.69, 2.69, 2.71, 2.72, 2.72, 2.75, 2.8, 2.81, 2.83]}, "next_atom_beyond_those_A": 3.48, "Voronoi_volume_A3": 15.2, "from_the_nearest_Ru_site_A": 0.14, "Bader_charge_e": 1.93}, "emptiest_Ru_site_before_it_was_emptied": {"height_A": 1.78, "neighbours_A": {"Ru": [2.6, 2.61, 2.63, 2.64, 2.66, 2.68, 2.68, 2.69, 2.75, 2.76, 2.8]}, "next_atom_beyond_those_A": 3.56, "Voronoi_volume_A3": 14.6}, "nearest_atom_to_that_site_now_A": 2.47, "Al_to_that_A": 3.73, "over_the_lowest_form_eV": {"r²SCAN": 1.41}}], "lowest_form_over_the_lowest_state_of_Al_here_eV": {"r²SCAN": 1.37, "PBEsol": 1.36, "RPBE": 1.24}, "main_hops": [{"hop": 1, "between_forms": ["D", "E"], "atoms_that_move_A": [["Ru", 2.58], ["Al", 2.48]], "Al_at_the_top": {"height_A": 1.23, "neighbours_A": {"Ru": [2.38, 2.5, 2.53, 2.53, 2.7, 2.79, 2.8, 2.87, 3.03, 3.06]}, "next_atom_beyond_those_A": 3.41, "Voronoi_volume_A3": 15.5, "Bader_charge_e": 1.94}, "top_over_its_two_ends_eV": {"r²SCAN": [1.06, 0.87]}, "top_over_the_lowest_form_eV": {"r²SCAN": 1.23}}, {"hop": 2, "between_forms": ["A", "C"], "atoms_that_move_A": [["Ru", 2.64], ["Ru", 2.57], ["Al", 1.79]], "Al_at_the_top": {"height_A": 0.84, "neighbours_A": {"Ru": [2.51, 2.58, 2.63, 2.64, 2.72, 2.72, 2.73, 2.78, 2.8, 2.83]}, "next_atom_beyond_those_A": 3.47, "Voronoi_volume_A3": 15.4, "Bader_charge_e": 1.96}, "top_over_its_two_ends_eV": {"r²SCAN": [1.48, 1.38]}, "top_over_the_lowest_form_eV": {"r²SCAN": 1.48}}, {"hop": 3, "between_forms": ["G", "E"], "atoms_that_move_A": [["Ru", 2.44]], "Ru_at_the_top": {"height_A": 1.18, "neighbours_A": {"Ru": [2.37, 2.48, 2.51, 2.58, 2.69, 2.83], "Al": [3.02]}, "next_atom_beyond_those_A": 3.04, "Voronoi_volume_A3": 17.1, "Bader_charge_e": 0.01}, "top_over_its_two_ends_eV": {"r²SCAN": [0.13, 1.19]}, "top_over_the_lowest_form_eV": {"r²SCAN": 1.54}}, {"hop": 4, "between_forms": ["F", "E"], "atoms_that_move_A": [["Ru", 2.6], ["Ru", 2.59]], "Ru_at_the_top": {"height_A": 1.12, "neighbours_A": {"Ru": [2.4, 2.48, 2.48, 2.54, 2.64, 2.72, 2.8, 2.98]}, "next_atom_beyond_those_A": 3.21, "Voronoi_volume_A3": 15.4, "Bader_charge_e": 0.03}, "top_over_its_two_ends_eV": {"r²SCAN": [1.07, 1.2]}, "top_over_the_lowest_form_eV": {"r²SCAN": 1.56}}, {"hop": 5, "between_forms": ["one that isn't listed", "one that isn't listed"], "atoms_that_move_A": [["Ru", 2.0]], "Ru_at_the_top": {"height_A": 1.86, "neighbours_A": {"Ru": [2.45, 2.48, 2.5, 2.51, 2.55]}, "next_atom_beyond_those_A": 2.87, "Voronoi_volume_A3": 16.0, "Bader_charge_e": 0.01}, "top_over_the_lowest_form_eV": {"r²SCAN": 1.58}}, {"hop": 6, "between_forms": ["G", "F"], "atoms_that_move_A": [["Ru", 2.56]], "Ru_at_the_top": {"height_A": 1.22, "neighbours_A": {"Ru": [2.36, 2.44, 2.5, 2.64, 2.64, 2.77, 2.83, 2.89]}, "next_atom_beyond_those_A": 3.14, "Voronoi_volume_A3": 16.2, "Bader_charge_e": 0.0}, "top_over_its_two_ends_eV": {"r²SCAN": [0.23, 1.16]}, "top_over_the_lowest_form_eV": {"r²SCAN": 1.64}}], "lowest_route_along_[1-100]": {"hops_in_a_repeat": 13, "repeat_A": {"[1-100]": 4.68, "[22-4-3]": 0.0}, "highest_hop": 6, "migration_barrier_eV": {"r²SCAN": 1.64, "PBEsol": 1.8, "RPBE": 1.54}}, "lowest_route_along_[22-4-3]": {"hops_in_a_repeat": 20, "repeat_A": {"[1-100]": 0.0, "[22-4-3]": 6.89}, "highest_hop": 4, "migration_barrier_eV": {"r²SCAN": 1.56, "PBEsol": 1.61, "RPBE": 1.41}}}, {"defect": "Al as an interstitial, or on a site beside an interstitial Ru atom", "searched": {"PET-MAD": {"starts": 139, "forms": 31, "paths": 477}, "r²SCAN": {"forms": 6, "paths": 7, "further_tops_looked_at": 2}}, "forms": [{"form": "A", "Al": {"height_A": 0.0, "neighbours_A": {"Ru": [2.32, 2.32, 2.45, 2.45, 2.46, 2.46, 2.5, 2.62, 2.71]}, "next_atom_beyond_those_A": 3.07, "Voronoi_volume_A3": 11.8, "from_the_nearest_Ru_site_A": 2.07, "Bader_charge_e": 2.17}, "over_the_lowest_form_eV": {"r²SCAN": 0.0}}, {"form": "B", "Al": {"height_A": 1.23, "neighbours_A": {"Ru": [2.43, 2.46, 2.53, 2.56, 2.6, 2.6, 2.62, 2.72, 2.9, 2.91, 2.92]}, "next_atom_beyond_those_A": 3.53, "Voronoi_volume_A3": 13.7, "from_the_nearest_Ru_site_A": 0.23, "Bader_charge_e": 2.07}, "Ru_atom_farthest_off_a_site": {"height_A": 0.13, "neighbours_A": {"Ru": [2.28, 2.39, 2.46, 2.49, 2.51, 2.51, 2.61, 2.7], "Al": [2.53]}, "next_atom_beyond_those_A": 2.99, "Voronoi_volume_A3": 12.1, "from_the_nearest_Ru_site_A": 1.93}, "Al_to_that_A": 2.53, "host_atoms_well_off_their_sites": 1, "over_the_lowest_form_eV": {"r²SCAN": 0.57}}, {"form": "C", "Al": {"height_A": 1.25, "neighbours_A": {"Ru": [2.45, 2.45, 2.47, 2.48, 2.6, 2.61, 2.65, 2.72, 2.98, 3.04, 3.07]}, "next_atom_beyond_those_A": 3.39, "Voronoi_volume_A3": 13.8, "from_the_nearest_Ru_site_A": 0.29, "Bader_charge_e": 2.07}, "Ru_atom_farthest_off_a_site": {"height_A": 0.09, "neighbours_A": {"Ru": [2.31, 2.39, 2.44, 2.49, 2.51, 2.53, 2.61, 2.78], "Al": [2.47]}, "next_atom_beyond_those_A": 2.99, "Voronoi_volume_A3": 12.1, "from_the_nearest_Ru_site_A": 2.01}, "Al_to_that_A": 2.47, "host_atoms_well_off_their_sites": 1, "over_the_lowest_form_eV": {"r²SCAN": 0.64}}, {"form": "D", "Al": {"height_A": 0.0, "neighbours_A": {"Ru": [2.54, 2.67, 2.67, 2.71, 2.71, 2.76, 2.77, 2.87, 2.87, 3.0, 3.0, 3.05, 3.05]}, "next_atom_beyond_those_A": 3.58, "Voronoi_volume_A3": 15.5, "from_the_nearest_Ru_site_A": 0.22, "Bader_charge_e": 1.83}, "Ru_atom_farthest_off_a_site": {"height_A": 0.0, "neighbours_A": {"Ru": [2.37, 2.37, 2.44, 2.44, 2.5, 2.5, 2.64, 2.81, 3.06, 3.07], "Al": [2.54]}, "next_atom_beyond_those_A": 3.81, "Voronoi_volume_A3": 12.3, "from_the_nearest_Ru_site_A": 2.11}, "Al_to_that_A": 2.54, "host_atoms_well_off_their_sites": 1, "over_the_lowest_form_eV": {"r²SCAN": 0.86}}], "lowest_form_over_the_lowest_state_of_Al_here_eV": {"r²SCAN": 0.45, "PBEsol": 0.52, "RPBE": 0.46}, "main_hops": [{"hop": 1, "between_forms": ["A", "B"], "atoms_that_move_A": [["Ru", 2.26], ["Al", 2.2]], "Al_at_the_top": {"height_A": 0.27, "neighbours_A": {"Ru": [2.31, 2.37, 2.48, 2.5, 2.52, 2.67, 2.67, 2.76, 2.79]}, "next_atom_beyond_those_A": 3.05, "Voronoi_volume_A3": 13.5, "Bader_charge_e": 2.09}, "top_over_its_two_ends_eV": {"r²SCAN": [1.87, 1.29]}, "top_over_the_lowest_form_eV": {"r²SCAN": 1.87}}, {"hop": 2, "between_forms": ["A", "C"], "atoms_that_move_A": [["Al", 2.26], ["Ru", 2.12]], "Al_at_the_top": {"height_A": 0.2, "neighbours_A": {"Ru": [2.3, 2.35, 2.46, 2.53, 2.53, 2.59, 2.7, 2.73, 2.81]}, "next_atom_beyond_those_A": 2.92, "Voronoi_volume_A3": 13.2, "Bader_charge_e": 2.11}, "top_over_its_two_ends_eV": {"r²SCAN": [1.94, 1.3]}, "top_over_the_lowest_form_eV": {"r²SCAN": 1.94}}, {"hop": 3, "between_forms": ["C", "B"], "atoms_that_move_A": [["Ru", 2.4], ["Ru", 2.28]], "Ru_at_the_top": {"height_A": 0.62, "neighbours_A": {"Ru": [2.34, 2.51, 2.54, 2.64, 2.71, 2.81, 2.92], "Al": [2.34]}, "next_atom_beyond_those_A": 3.03, "Voronoi_volume_A3": 14.8, "Bader_charge_e": -0.38}, "top_over_its_two_ends_eV": {"r²SCAN": [1.33, 1.4]}, "top_over_the_lowest_form_eV": {"r²SCAN": 1.97}}, {"hop": 4, "between_forms": ["A", "D"], "atoms_that_move_A": [["Al", 2.6], ["Ru", 2.34]], "Al_at_the_top": {"height_A": 0.0, "neighbours_A": {"Ru": [2.28, 2.28, 2.32, 2.54, 2.57, 2.57, 2.79, 2.79]}, "next_atom_beyond_those_A": 3.34, "Voronoi_volume_A3": 13.9, "Bader_charge_e": 2.07}, "top_over_its_two_ends_eV": {"r²SCAN": [2.33, 1.47]}, "top_over_the_lowest_form_eV": {"r²SCAN": 2.33}}], "lowest_route_along_[1-100]": {"hops_in_a_repeat": 7, "repeat_A": {"[1-100]": 4.68, "[22-4-3]": 6.89}, "highest_hop": 4, "migration_barrier_eV": {"r²SCAN": 2.33, "PBEsol": 2.36, "RPBE": 2.11}}, "lowest_route_along_[22-4-3]": {"hops_in_a_repeat": 6, "repeat_A": {"[1-100]": 0.0, "[22-4-3]": 6.89}, "highest_hop": 3, "migration_barrier_eV": {"r²SCAN": 1.97, "PBEsol": 2.0, "RPBE": 1.78}}}], "result": {"in the perfect crystal": {"carried_in_r²SCAN_by": "Al in place of Ru, with one Ru vacancy", "activation_energy_eV": {"r²SCAN": 4.75, "PBEsol": 5.04, "RPBE": 4.43}}, "along [1-100]": {"carried_in_r²SCAN_by": "Al as an interstitial, or on a site beside an interstitial Ru atom", "activation_energy_eV": {"r²SCAN": 2.79, "PBEsol": 2.88, "RPBE": 2.58}}, "along [22-4-3]": {"carried_in_r²SCAN_by": "Al as an interstitial, or on a site beside an interstitial Ru atom", "activation_energy_eV": {"r²SCAN": 2.42, "PBEsol": 2.52, "RPBE": 2.24}}, "easiest_top_over_the_lowest_state_in_the_perfect_crystal_eV": {"r²SCAN": 1.91, "PBEsol": 1.92, "RPBE": 1.74}, "easiest_direction_less_the_perfect_crystal_eV": {"r²SCAN": -2.33, "PBEsol": -2.52, "RPBE": -2.19}, "with_the_segregation_energy_counted": {"about": "That difference plus the segregation energy is the change in the activation energy of the flux of Al, while it's dilute and in equilibrium with the perfect crystal. A strongly bound one soon fills its sites, and then gains less.", "easiest_direction_less_the_perfect_crystal_eV": {"r²SCAN": -2.84, "PBEsol": -3.12, "RPBE": -2.69}, "agreement": "The methods agree on the sign. In r²SCAN, PBEsol and RPBE that flux has a lower activation energy along the boundary. They span 0.43 eV, or 14% of the largest."}, "log10_rates": {"about": "The common logarithm of (kT/h) exp(−E/kT), per second, with that activation energy as E. The prefactor is assumed, and entropies and correlation are left out, so it may be off by a few powers of ten.", "at_100_C": {"easiest direction": {"r²SCAN": -19.8, "PBEsol": -21.1, "RPBE": -17.4, "spread": 3.7}, "perfect crystal": {"r²SCAN": -51.3, "PBEsol": -55.2, "RPBE": -46.9, "spread": 8.3}}, "at_400_C": {"easiest direction": {"r²SCAN": -5.0, "PBEsol": -5.7, "RPBE": -3.6, "spread": 2.1}, "perfect crystal": {"r²SCAN": -22.4, "PBEsol": -24.6, "RPBE": -20.0, "spread": 4.6}}}}, "structures": {"of": "Al as an interstitial, or on a site beside an interstitial Ru atom, at the boundary, relaxed in r²SCAN", "cell_A": [[4.6836, -6.8859, 0.0], [4.6836, 6.8859, 0.0], [0.0, 0.0, 25.7668]], "boundary_at_z_A": 12.88, "symbols": "Ru Ru Ru Ru Ru Ru Ru Ru Ru Ru Ru Ru Ru Ru Ru Ru Ru Ru Ru Ru Ru Ru Ru Ru Ru Ru Ru Ru Ru Ru Ru Ru Ru Ru Ru Ru Ru Ru Ru Ru Ru Ru Ru Ru Ru Ru Ru Ru Ru Ru Ru Ru Ru Ru Ru Ru Ru Ru Ru Ru Ru Ru Ru Ru Ru Ru Ru Ru Ru Ru Ru Ru Ru Ru Ru Ru Ru Ru Ru Ru Ru Ru Ru Ru Ru Ru Ru Ru Ru Ru Ru Ru Ru Ru Ru Ru Ru Ru Ru Ru Ru Ru Ru Ru Ru Ru Ru Ru Ru Ru Ru Ru Ru Ru Ru Ru Ru Ru Ru Ru Al", "lowest_form_A": [[2.74, 0.72, 0.0], [4.29, 4.16, 0.0], [0.39, 1.71, 1.16], [1.95, 5.15, 1.16], [4.28, 6.17, 1.78], [2.75, 2.72, 1.78], [2.75, 2.72, 23.99], [4.28, 6.17, 23.99], [1.95, 5.15, 24.6], [0.39, 1.71, 24.6], [7.42, 0.72, 0.0], [8.97, 4.16, 0.0], [5.08, 1.71, 1.16], [6.63, 5.15, 1.16], [8.96, 6.17, 1.78], [7.43, 2.72, 1.78], [7.43, 2.72, 23.99], [8.96, 6.17, 23.99], [6.63, 5.15, 24.6], [5.08, 1.71, 24.6], [1.98, 0.39, 2.6], [0.36, 3.83, 2.61], [4.26, 1.44, 3.54], [2.77, 4.89, 3.54], [0.39, 5.95, 4.31], [1.95, 2.51, 4.32], [2.73, 0.12, 5.17], [4.3, 3.56, 5.17], [1.94, 4.63, 5.98], [0.4, 1.19, 5.98], [2.74, 2.23, 6.85], [4.28, 5.68, 6.83], [0.38, 3.31, 7.67], [1.96, 6.75, 7.65], [2.73, 4.36, 8.5], [4.3, 0.92, 8.52], [0.44, 5.42, 9.26], [1.92, 1.98, 9.3], [2.71, 6.45, 10.21], [4.31, 3.06, 10.23], [1.95, 4.12, 11.05], [0.42, 0.7, 11.08], [2.76, 1.7, 11.7], [4.3, 5.17, 11.71], [1.98, 6.14, 12.88], [0.48, 2.68, 12.88], [4.3, 5.17, 14.06], [2.76, 1.7, 14.06], [0.42, 0.7, 14.69], [1.95, 4.12, 14.72], [2.71, 6.45, 15.56], [4.31, 3.06, 15.54], [0.44, 5.42, 16.5], [1.92, 1.98, 16.47], [4.3, 0.92, 17.25], [2.73, 4.36, 17.27], [1.96, 6.75, 18.12], [0.38, 3.31, 18.1], [2.74, 2.23, 18.92], [4.28, 5.68, 18.94], [1.95, 4.63, 19.78], [0.4, 1.19, 19.78], [4.3, 3.56, 20.6], [2.72, 0.12, 20.6], [1.95, 2.51, 21.45], [0.39, 5.95, 21.45], [4.26, 1.44, 22.22], [2.77, 4.89, 22.22], [1.98, 0.39, 23.16], [0.36, 3.83, 23.16], [6.67, 0.39, 2.6], [5.04, 3.83, 2.61], [8.94, 1.45, 3.54], [7.46, 4.89, 3.54], [5.07, 5.96, 4.31], [6.64, 2.51, 4.32], [7.41, 0.12, 5.16], [8.99, 3.57, 5.17], [6.63, 4.63, 5.98], [5.08, 1.19, 5.98], [7.42, 2.24, 6.83], [8.98, 5.69, 6.83], [5.07, 3.31, 7.66], [6.64, 6.75, 7.66], [7.43, 4.36, 8.46], [8.97, 0.94, 8.52], [5.07, 5.47, 9.26], [6.62, 1.99, 9.28], [7.4, 6.49, 10.21], [9.01, 3.05, 10.25], [6.56, 4.15, 10.84], [5.11, 0.74, 11.06], [7.43, 1.61, 11.68], [9.08, 5.27, 11.68], [6.61, 6.18, 12.88], [5.08, 2.71, 12.88], [9.08, 5.27, 14.09], [7.43, 1.61, 14.09], [5.11, 0.74, 14.71], [6.56, 4.15, 14.92], [7.4, 6.49, 15.56], [9.01, 3.05, 15.52], [5.07, 5.47, 16.51], [6.62, 1.99, 16.48], [8.98, 0.94, 17.25], [7.43, 4.36, 17.31], [6.64, 6.75, 18.11], [5.07, 3.31, 18.11], [7.42, 2.24, 18.93], [8.98, 5.69, 18.94], [6.63, 4.63, 19.79], [5.08, 1.2, 19.78], [8.99, 3.57, 20.6], [7.41, 0.12, 20.61], [6.64, 2.51, 21.45], [5.08, 5.96, 21.45], [8.94, 1.44, 22.22], [7.46, 4.89, 22.22], [6.67, 0.39, 23.16], [5.04, 3.83, 23.16], [7.59, 3.75, 12.88]], "top_of_the_easiest_route_A": [[2.74, 0.72, 0.0], [4.29, 4.16, 0.0], [0.39, 1.71, 1.16], [1.95, 5.15, 1.16], [4.28, 6.17, 1.78], [2.75, 2.72, 1.78], [2.75, 2.72, 23.99], [4.28, 6.17, 23.99], [1.95, 5.15, 24.6], [0.39, 1.71, 24.6], [7.42, 0.72, 0.0], [8.97, 4.16, 0.0], [5.08, 1.71, 1.16], [6.63, 5.15, 1.16], [8.96, 6.17, 1.78], [7.43, 2.72, 1.78], [7.43, 2.72, 23.99], [8.96, 6.17, 23.99], [6.63, 5.15, 24.6], [5.08, 1.71, 24.6], [1.97, 0.38, 2.6], [0.35, 3.82, 2.6], [4.24, 1.43, 3.54], [2.76, 4.87, 3.54], [0.37, 5.93, 4.31], [1.93, 2.48, 4.3], [2.7, 0.1, 5.15], [4.27, 3.53, 5.17], [1.91, 4.6, 5.98], [0.36, 1.16, 5.97], [2.7, 2.21, 6.8], [4.25, 5.64, 6.84], [0.33, 3.26, 7.63], [1.91, 6.7, 7.65], [2.67, 4.3, 8.53], [4.23, 0.87, 8.47], [0.36, 5.39, 9.28], [1.86, 1.94, 9.22], [2.64, 6.44, 10.21], [4.25, 2.98, 10.17], [1.89, 4.08, 11.08], [0.2, 0.53, 11.03], [3.93, 0.52, 13.01], [4.16, 5.02, 11.7], [1.93, 6.18, 12.85], [0.24, 2.79, 12.84], [4.3, 5.13, 14.07], [2.87, 2.77, 13.5], [0.46, 0.73, 14.65], [1.88, 4.37, 14.89], [2.85, 6.62, 15.55], [4.4, 3.08, 15.63], [0.4, 5.52, 16.58], [2.01, 2.06, 16.32], [4.32, 0.98, 17.31], [2.78, 4.41, 17.29], [2.02, 6.81, 18.11], [0.44, 3.33, 18.1], [2.75, 2.3, 18.91], [4.33, 5.73, 18.93], [1.97, 4.67, 19.79], [0.43, 1.22, 19.78], [4.32, 3.59, 20.6], [2.74, 0.16, 20.61], [1.97, 2.54, 21.45], [0.42, 5.98, 21.47], [4.27, 1.46, 22.22], [2.79, 4.91, 22.23], [1.99, 0.4, 23.16], [0.37, 3.84, 23.16], [6.66, 0.38, 2.6], [5.04, 3.82, 2.6], [8.92, 1.43, 3.54], [7.44, 4.87, 3.54], [5.05, 5.93, 4.32], [6.61, 2.49, 4.31], [7.39, 0.08, 5.16], [8.95, 3.54, 5.15], [6.6, 4.6, 5.98], [5.05, 1.16, 5.98], [7.39, 2.2, 6.82], [8.94, 5.65, 6.82], [5.02, 3.26, 7.66], [6.59, 6.7, 7.65], [7.38, 4.33, 8.49], [8.92, 0.86, 8.51], [5.05, 5.38, 9.31], [6.58, 1.96, 9.26], [7.35, 6.39, 10.17], [8.96, 2.98, 10.18], [6.56, 4.07, 11.03], [5.08, 0.62, 10.9], [7.38, 1.67, 11.69], [8.91, 5.09, 11.7], [6.54, 6.03, 12.8], [5.3, 2.82, 12.91], [9.03, 5.16, 14.1], [7.46, 1.79, 14.08], [5.24, 0.68, 14.96], [6.66, 4.17, 14.71], [7.43, 6.53, 15.54], [9.05, 3.07, 15.58], [5.16, 5.46, 16.47], [6.69, 2.09, 16.52], [9.06, 0.96, 17.25], [7.48, 4.46, 17.26], [6.68, 6.81, 18.09], [5.1, 3.35, 18.14], [7.48, 2.28, 18.94], [9.01, 5.72, 18.98], [6.67, 4.67, 19.77], [5.12, 1.23, 19.79], [9.02, 3.59, 20.61], [7.44, 0.14, 20.6], [6.66, 2.54, 21.46], [5.1, 5.97, 21.45], [8.96, 1.46, 22.23], [7.47, 4.91, 22.22], [6.68, 0.4, 23.16], [5.05, 3.84, 23.16], [2.3, 1.61, 11.55]]}, "run_times": ["search for forms and paths on the learned potential PET-MAD, 23 runs (95 to 121 atoms): 2 to 2,809 s each on 8 vCPUs (AMD EPYC, AMD EPYC 9755, Intel Xeon).", "search for forms and paths on the learned potential PET-MAD, 3 runs (119 to 121 atoms): 34 to 2,074 s each on 16 vCPUs (AMD EPYC, AMD EPYC 9755).", "force constants on the learned potential PET-MAD, from which DFT's optimiser starts, 19 runs (119 to 121 atoms): 38 to 199 s each on 8 vCPUs (AMD EPYC, AMD EPYC 9755, Intel Xeon).", "r²SCAN relaxations of forms, paths and saddles in the DFT code, 26 runs (119 to 121 atoms): 11 to 146 s each on one H100.", "r²SCAN single point, with a search for lower electronic states, in the DFT code, 23 runs (119 to 121 atoms): 39 to 72 s each on one H100.", "PBEsol stresses of the perfect crystal, for its lattice, in the DFT code (2 atoms): 13 s on 16 vCPUs (AMD EPYC).", "PBEsol single point, with a search for lower electronic states, in the DFT code, 10 runs (119 to 121 atoms): 20 to 33 s each on one H100.", "RPBE stresses of the perfect crystal, for its lattice, in the DFT code (2 atoms): 13 s on 16 vCPUs (AMD EPYC).", "RPBE single point, with a search for lower electronic states, in the DFT code, 10 runs (119 to 121 atoms): 21 to 37 s each on one H100.", "r²SCAN single point, with a search for lower electronic states, in the DFT code (120 atoms): 45 s on one H200.", "PBEsol single point, with a search for lower electronic states, in the DFT code (120 atoms): 21 s on one H200.", "RPBE single point, with a search for lower electronic states, in the DFT code (120 atoms): 20 s on one H200.", "r²SCAN relaxations of forms, paths and saddles in the DFT code, 12 runs (95 to 96 atoms): 205 to 770 s each on 8 vCPUs (AMD EPYC 9755, Intel Xeon Platinum 8488C).", "r²SCAN single point, with a search for lower electronic states, in the DFT code, 7 runs (95 to 96 atoms): 676 to 1,257 s each on 8 vCPUs (AMD EPYC, AMD EPYC 9755).", "PBEsol single point, with a search for lower electronic states, in the DFT code, 5 runs (95 to 96 atoms): 238 to 498 s each on 8 vCPUs (AMD EPYC, AMD EPYC 9755).", "RPBE single point, with a search for lower electronic states, in the DFT code, 5 runs (95 to 96 atoms): 251 to 616 s each on 8 vCPUs (AMD EPYC, AMD EPYC 9755)."]}